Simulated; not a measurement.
{"material": "P4/nmm WO₃(001) on Fd-3m La₂Sn₂O₇(100)", "family": "junctions of semiconductors and insulators", "design": {"substrate": "La2Sn2O7", "film": "WO3", "fit": 1}, "method": "One abrupt interface between two stoichiometric slabs in vacuum, at 0 K, with the film strained to the substrate. Indices are on the axes of each space group's standard setting. Each crystal was relaxed beforehand in r²SCAN+rVV10 in VASP. The learned potential PET-MAD ranked its faces and endings, and with D3 chose the arrangement, and but for magnetic metals and some other magnets set the film's thinning and inner displacements and each slab's far face, which DFT holds as they are. r²SCAN+rVV10 in our DFT code (PAW, 480 eV, dipole correction) relaxed up to 6 Å on each side of the interface, and the same atoms of each slab alone, for up to three pairs of endings. The values are those of the pair with the highest work of separation less the cost of its two cuts, which is the potential's less what the bare slabs gain in DFT. Band edges are those of the unstrained bulk crystals in HSE06, plus any spin–orbit shift from r²SCAN in VASP, lined up by the atoms' potentials in each slab's middle, and followed to the interface along any field there.", "check_against_measurements": {"summary": "The valence offsets were compared with published measurements on 103 pairs, whatever face was measured, and the conduction offsets on 40, many of them derived from measured gaps. They were 0.91 and 0.93 eV off (root mean square). Half of the valence offsets were within 0.38 eV, but 19 missed by over 1 eV, and the worst by 3.9 eV. Sorted afterwards, those with a face that is said to be made neutral by a partly filled plane, or with a warning of a field, did no better than predicting no change, and those with a gap of over 6 eV were about 1.2 eV off. The work and the dipole are unchecked. About a fifth of the library was added after this comparison: most of its magnets, ordered alloys and semimetals, every crystal of over 24 atoms, and those with Pr, Nd or a noble gas.", "properties": {"valence offset": {"bar": "missed, with a mean error in a change of 0.92 eV, against a bar of 0.35 and 1.76 for predicting no change", "least_change_taken_as_resolved": "0.95 eV"}, "conduction offset": {"bar": "missed, with a mean error in a change of 0.70 eV, against a bar of 0.35 and 1.42 for predicting no change", "least_change_taken_as_resolved": "0.95 eV"}}}, "known_limit": "Our DFT code often warns that a k-mesh, which is shifted off Γ, lacks the crystal's symmetry. For 107 bulk crystals with that warning, the HSE06 gaps were within 0.1 eV of VASP's. Its effect on the slabs is untested.", "warnings": ["Nothing tests how far the two crystals would react in time, or whether this interface could be grown. Other faces, endings or oxygen contents can give very different values."], "caution": "Some of these results are doubtful; see the notes after them.", "substrate": {"formula": "La2Sn2O7", "space_group": "Fd-3m", "lattice_lengths_A": [10.705, 10.705, 10.705], "face": "(100)", "cells_in_the_ending": 1, "outer_planes_before_relaxing": "O₂, LaSn at 1.3 Å, O at 2.2 Å, O₃ at 2.7 Å (the cut goes through a plane of O₅, and leaves it partly filled, with O₂)", "on_the_relaxed_bare_face": "each element's outermost atom lies at a depth of 0.0 Å for O, 0.9 Å for La and 1.0 Å for Sn", "hse06_gap_eV": 4.44, "r2scan_rvv10_gap_without_spin_orbit_coupling_eV": 3.54, "spin_orbit_coupling_included": true, "bare_ionisation_energy_eV": 8.77, "bare_electron_affinity_eV": 4.33}, "film": {"formula": "WO3", "space_group": "P4/nmm", "lattice_lengths_A": [5.302, 5.302, 3.92], "face": "(001)", "cells_in_the_ending": 1, "outer_planes_before_relaxing": "O, WO₄ at 2.0 Å, W at 2.3 Å (the cut goes through a plane of O₂, and leaves it partly filled, with O)", "on_the_relaxed_bare_face": "each element's outermost atom lies at a depth of 0.0 Å for O and 1.7 Å for W", "note": "The lattice lengths are the unstrained crystal's, and the bare levels the strained film's.", "hse06_gap_eV": 1.66, "r2scan_rvv10_gap_without_spin_orbit_coupling_eV": 0.94, "spin_orbit_coupling_included": true, "bare_ionisation_energy_eV": 8.75, "bare_electron_affinity_eV": 7.09}, "fit": "2 cells of WO₃(001) on 1 of La₂Sn₂O₇(100), with [110] along [011], in 57.3 Å² and 173 atoms; the film is strained by +0.9% and +0.9% in the plane and +0.0% along its normal", "values": {"valence_offset_eV": 0.39, "conduction_offset_eV": -2.39, "work_of_separation_J_per_m2": 1.22, "shortest_distance_across_A": 1.96, "interface_dipole_eV": 0.38, "alignment": "straddling (type I), with the lower conduction edge in WO₃ and the higher valence edge in WO₃"}, "standard_errors": {}, "definitions": {"valence_offset_eV": "The film's valence edge less the substrate's.", "conduction_offset_eV": "The film's conduction edge less the substrate's.", "work_of_separation_J_per_m2": "The energy to part the interface into two relaxed slabs, with the film still strained.", "shortest_distance_across_A": "The shortest distance between an atom of the substrate and one of the film.", "interface_dipole_eV": "How far joining raises the film's levels against the substrate's, from where a common vacuum level puts them."}, "search": ["the learned potential PET-MAD, with D3's dispersion, relaxed 128 placings of 3 pairs of endings, and has a work of separation of 1.12 J/m² for this one", "La₂Sn₂O₇ ends, before relaxing and in one cell of its face, in O₂, LaSn at 1.3 Å, O at 2.2 Å, O₃ at 2.7 Å (the cut goes through a plane of O₅, and leaves it partly filled, with O₂)", "WO₃ ends, before relaxing and in one cell of its face, in O, WO₄ at 2.0 Å, W at 2.3 Å (the cut goes through a plane of O₂, and leaves it partly filled, with O)"], "other_endings": ["in the same DFT with La₂Sn₂O₇ ending in O, LaSn at 1.3 Å, O at 2.2 Å, O₄ at 2.7 Å (the cut goes through a plane of O₅, and leaves it partly filled, with O), which ranks 0.14 J/m² behind: valence offset −1.15 eV, conduction offset −3.92 eV, dipole +0.70 eV and work of separation 1.02 J/m², with a bare ionisation energy of 6.90 eV for La₂Sn₂O₇ and W–O nearest across (its joined cell's furthest atom, of O, moved 1.02 Å; less sure, for a field in a slab and charge in r²SCAN's own bands)", "in the same DFT with La₂Sn₂O₇ ending in LaSn, O at 0.9 Å, O₅ at 1.3 Å, O at 1.8 Å (the cut goes through a plane of La₂Sn₂, and leaves it partly filled, with LaSn), which ranks 0.80 J/m² behind: valence offset −1.60 eV, conduction offset −4.37 eV, dipole +1.43 eV and work of separation 0.49 J/m², with a bare ionisation energy of 5.73 eV for La₂Sn₂O₇ and O–Sn nearest across (its joined cell's furthest atom, of La, moved 0.64 Å; less sure, for a field in a slab, charge in r²SCAN's own bands and states deep in a bare slab's gap)"], "bonding": "shortest distance across 1.96 Å (W–O, the film's atom first); contacts within 1.17 times their covalent radii and 0.7 Å of both atoms' shortest: W–O 3.5 per nm² at 1.96–2.02 Å, O–Sn 1.7 per nm² at 2.11 Å, O–La 7.0 per nm² at 2.53–2.78 Å", "structure": {"cell_A": [[7.569, 0.0, 0.0], [0.0, 7.569, 0.0], [0.0, 0.0, 57.6]], "symbols": "O O La Sn O O O O O La La Sn Sn O O O O O O O La La Sn Sn O O O O O O O La La Sn Sn O O O O O O O La La Sn Sn O O O O O O O La La Sn Sn O O O O O O O La La Sn Sn O O O O O La Sn O O O W O O O O W O O W O O O O W O O W O O O O W O O W O O O O W O O W O O O O W O O W O O O O W O O W O O O O W O O W O O O O W O O W O O O O W O O W O O O O W O O W O O O O W O O W O O O O W O", "substrate_atoms": 77, "positions_from_the_learned_potential_A": [[5.46, 5.88, 6.76], [2.1, 5.89, 6.77], [7.56, 5.44, 7.6], [3.78, 5.92, 7.78], [3.78, 0.03, 8.96], [7.57, 7.16, 9.11], [2.34, 5.16, 9.25], [5.23, 5.17, 9.25], [0.0, 3.72, 9.7], [5.69, 7.43, 10.33], [1.87, 7.43, 10.33], [1.82, 3.87, 10.64], [5.74, 3.87, 10.64], [3.78, 3.66, 11.37], [3.78, 7.54, 11.84], [6.01, 5.38, 11.92], [1.55, 2.18, 11.73], [6.02, 2.19, 11.73], [1.56, 5.38, 11.92], [7.57, 0.01, 12.35], [3.78, 1.85, 13.13], [3.78, 5.71, 13.19], [7.57, 5.73, 13.23], [7.57, 1.87, 13.16], [0.0, 3.78, 14.04], [3.78, 3.78, 14.51], [1.55, 6.02, 14.51], [6.02, 1.55, 14.51], [1.55, 1.55, 14.51], [6.02, 6.02, 14.51], [3.78, 0.0, 14.99], [1.89, 3.78, 15.85], [5.68, 3.78, 15.85], [5.68, 0.0, 15.85], [1.89, 0.0, 15.85], [0.0, 7.57, 16.71], [7.57, 3.78, 17.19], [2.23, 1.55, 17.19], [5.34, 6.02, 17.19], [2.23, 6.02, 17.19], [5.34, 1.55, 17.19], [3.78, 3.78, 17.67], [0.0, 5.68, 18.53], [0.0, 1.89, 18.53], [3.78, 1.89, 18.53], [3.78, 5.68, 18.53], [3.78, 0.0, 19.39], [0.0, 7.57, 19.87], [5.34, 2.23, 19.87], [2.23, 5.34, 19.87], [5.34, 5.34, 19.87], [2.23, 2.23, 19.87], [0.0, 3.78, 20.34], [5.63, 0.0, 21.19], [1.93, 7.57, 21.25], [1.92, 3.78, 21.22], [5.63, 3.78, 21.16], [3.78, 3.78, 22.01], [3.81, 0.0, 22.5], [5.98, 5.35, 22.46], [1.61, 2.23, 22.64], [6.0, 2.23, 22.47], [1.59, 5.34, 22.64], [0.13, 7.57, 23.08], [3.91, 1.91, 24.08], [3.89, 5.65, 24.06], [7.48, 5.61, 23.74], [7.51, 1.97, 23.75], [0.11, 3.79, 24.66], [4.28, 3.79, 25.24], [6.22, 1.48, 25.15], [6.15, 6.04, 25.14], [3.91, 0.0, 25.31], [6.05, 3.78, 26.71], [5.64, 0.0, 26.49], [7.15, 6.54, 27.54], [4.85, 1.68, 27.41], [0.35, 5.97, 50.84], [0.41, 6.03, 49.16], [2.21, 2.18, 48.88], [0.34, 4.04, 48.88], [2.28, 5.96, 48.91], [4.13, 4.12, 48.91], [0.4, 2.23, 48.49], [0.37, 5.98, 46.85], [0.37, 2.2, 46.77], [0.48, 6.0, 45.1], [2.26, 2.2, 44.79], [0.35, 4.09, 44.82], [2.26, 5.97, 44.85], [4.14, 4.09, 44.82], [0.48, 2.22, 44.55], [0.36, 5.99, 42.91], [0.39, 2.18, 42.83], [0.48, 6.0, 41.18], [2.26, 2.2, 40.86], [0.35, 4.09, 40.9], [2.26, 5.97, 40.93], [4.14, 4.09, 40.9], [0.48, 2.22, 40.63], [0.36, 5.99, 38.99], [0.39, 2.18, 38.91], [0.48, 6.0, 37.26], [2.26, 2.2, 36.94], [0.35, 4.09, 36.98], [2.26, 5.97, 37.01], [4.14, 4.09, 36.98], [0.48, 2.22, 36.71], [0.36, 5.99, 35.07], [0.39, 2.18, 34.98], [0.48, 6.0, 33.34], [2.26, 2.2, 33.02], [0.35, 4.09, 33.06], [2.26, 5.97, 33.08], [4.14, 4.09, 33.06], [0.5, 2.24, 32.77], [0.5, 5.9, 31.08], [0.55, 2.37, 31.03], [0.09, 5.91, 29.33], [2.42, 2.33, 28.92], [0.11, 4.11, 28.86], [2.21, 5.67, 28.92], [4.43, 3.93, 28.95], [0.65, 2.03, 28.98], [0.18, 2.03, 27.28], [4.13, 2.18, 50.84], [4.2, 2.24, 49.16], [6.0, 5.96, 48.88], [4.12, 0.26, 48.88], [6.07, 2.18, 48.91], [0.35, 0.33, 48.91], [4.19, 6.02, 48.49], [4.15, 2.2, 46.85], [4.16, 5.98, 46.77], [4.26, 2.22, 45.1], [6.05, 5.98, 44.79], [4.13, 0.31, 44.82], [6.04, 2.19, 44.85], [0.36, 0.31, 44.82], [4.26, 6.0, 44.55], [4.14, 2.2, 42.91], [4.18, 5.96, 42.83], [4.26, 2.22, 41.18], [6.05, 5.98, 40.86], [4.13, 0.31, 40.9], [6.04, 2.19, 40.93], [0.36, 0.31, 40.9], [4.26, 6.0, 40.63], [4.14, 2.2, 38.99], [4.18, 5.96, 38.91], [4.26, 2.22, 37.26], [6.05, 5.98, 36.94], [4.13, 0.31, 36.98], [6.04, 2.19, 37.01], [0.36, 0.31, 36.98], [4.26, 6.0, 36.71], [4.14, 2.2, 35.07], [4.18, 5.96, 34.98], [4.26, 2.22, 33.34], [6.05, 5.98, 33.02], [4.13, 0.31, 33.06], [6.04, 2.19, 33.08], [0.36, 0.31, 33.06], [4.24, 5.99, 32.85], [4.09, 2.2, 31.12], [3.93, 5.83, 31.11], [4.41, 1.9, 29.4], [5.91, 6.0, 29.69], [3.97, 0.14, 29.35], [6.2, 1.91, 29.54], [0.74, 0.29, 29.35], [3.97, 5.72, 29.09], [4.53, 5.99, 27.39]], "relaxed_positions_A": [[5.46, 5.88, 6.76], [2.1, 5.89, 6.77], [7.56, 5.44, 7.6], [3.78, 5.92, 7.78], [3.78, 0.03, 8.96], [7.57, 7.16, 9.11], [2.34, 5.16, 9.25], [5.23, 5.17, 9.25], [0.0, 3.72, 9.7], [5.69, 7.43, 10.33], [1.87, 7.43, 10.33], [1.82, 3.87, 10.64], [5.74, 3.87, 10.64], [3.78, 3.66, 11.37], [3.78, 7.54, 11.84], [6.01, 5.38, 11.92], [1.55, 2.18, 11.73], [6.02, 2.19, 11.73], [1.56, 5.38, 11.92], [7.57, 0.01, 12.35], [3.78, 1.85, 13.13], [3.78, 5.71, 13.19], [7.57, 5.73, 13.23], [7.57, 1.87, 13.16], [0.0, 3.78, 14.04], [3.78, 3.78, 14.51], [1.55, 6.02, 14.51], [6.02, 1.55, 14.51], [1.55, 1.55, 14.51], [6.02, 6.02, 14.51], [3.78, 0.0, 14.99], [1.89, 3.78, 15.85], [5.68, 3.78, 15.85], [5.68, 0.0, 15.85], [1.89, 0.0, 15.85], [0.0, 7.57, 16.71], [7.57, 3.78, 17.19], [2.23, 1.55, 17.19], [5.34, 6.02, 17.19], [2.23, 6.02, 17.19], [5.34, 1.55, 17.19], [3.78, 3.78, 17.67], [0.0, 5.68, 18.53], [0.0, 1.89, 18.53], [3.78, 1.89, 18.53], [3.78, 5.68, 18.53], [3.78, 0.0, 19.39], [0.0, 7.57, 19.87], [5.34, 2.23, 19.87], [2.23, 5.34, 19.87], [5.34, 5.34, 19.87], [2.23, 2.23, 19.87], [0.0, 3.78, 20.34], [5.62, 0.0, 21.17], [1.93, 7.57, 21.24], [1.92, 3.79, 21.21], [5.63, 3.78, 21.16], [3.78, 3.79, 22.02], [3.81, 0.0, 22.51], [5.98, 5.35, 22.46], [1.6, 2.23, 22.64], [5.99, 2.23, 22.47], [1.59, 5.34, 22.63], [0.15, 7.57, 23.08], [3.9, 1.91, 24.07], [3.89, 5.66, 24.05], [7.48, 5.61, 23.73], [7.51, 1.97, 23.74], [0.1, 3.8, 24.63], [4.31, 3.79, 25.22], [6.23, 1.5, 25.17], [6.17, 6.04, 25.15], [3.94, 0.01, 25.3], [6.08, 3.79, 26.69], [5.67, 0.01, 26.49], [7.2, 6.52, 27.52], [4.85, 1.66, 27.42], [0.37, 5.93, 50.79], [0.43, 5.99, 49.11], [2.23, 2.14, 48.82], [0.36, 4.01, 48.82], [2.3, 5.92, 48.86], [4.15, 4.08, 48.86], [0.42, 2.2, 48.44], [0.39, 5.95, 46.79], [0.39, 2.16, 46.72], [0.5, 5.96, 45.05], [2.28, 2.16, 44.73], [0.36, 4.06, 44.77], [2.28, 5.94, 44.8], [4.16, 4.06, 44.77], [0.5, 2.18, 44.5], [0.38, 5.95, 42.86], [0.41, 2.14, 42.77], [0.5, 5.96, 41.13], [2.28, 2.16, 40.81], [0.36, 4.06, 40.85], [2.28, 5.94, 40.88], [4.16, 4.06, 40.85], [0.5, 2.18, 40.58], [0.38, 5.95, 38.94], [0.41, 2.14, 38.85], [0.5, 5.96, 37.21], [2.28, 2.16, 36.89], [0.36, 4.06, 36.93], [2.28, 5.94, 36.95], [4.16, 4.06, 36.93], [0.5, 2.18, 36.66], [0.38, 5.95, 35.02], [0.41, 2.14, 34.93], [0.5, 5.96, 33.28], [2.28, 2.16, 32.97], [0.36, 4.06, 33.0], [2.28, 5.94, 33.03], [4.16, 4.06, 33.01], [0.5, 2.2, 32.77], [0.51, 5.87, 31.07], [0.54, 2.34, 31.03], [0.12, 5.91, 29.32], [2.43, 2.33, 28.92], [0.11, 4.08, 28.88], [2.23, 5.65, 28.87], [4.47, 3.93, 28.95], [0.66, 2.03, 28.99], [0.2, 2.0, 27.29], [4.15, 2.15, 50.79], [4.21, 2.21, 49.11], [6.01, 5.93, 48.82], [4.14, 0.22, 48.82], [6.09, 2.14, 48.86], [0.36, 0.3, 48.86], [4.21, 5.98, 48.44], [4.17, 2.16, 46.79], [4.17, 5.94, 46.72], [4.28, 2.18, 45.05], [6.07, 5.95, 44.73], [4.15, 0.27, 44.77], [6.06, 2.15, 44.8], [0.38, 0.27, 44.77], [4.28, 5.97, 44.5], [4.16, 2.17, 42.86], [4.19, 5.93, 42.77], [4.28, 2.18, 41.13], [6.07, 5.95, 40.81], [4.15, 0.27, 40.85], [6.06, 2.15, 40.88], [0.38, 0.27, 40.85], [4.28, 5.97, 40.58], [4.16, 2.17, 38.94], [4.19, 5.93, 38.85], [4.28, 2.18, 37.21], [6.07, 5.95, 36.89], [4.15, 0.27, 36.93], [6.06, 2.15, 36.95], [0.38, 0.27, 36.93], [4.28, 5.97, 36.66], [4.16, 2.17, 35.02], [4.19, 5.93, 34.93], [4.28, 2.18, 33.28], [6.07, 5.95, 32.97], [4.15, 0.27, 33.0], [6.06, 2.15, 33.03], [0.38, 0.27, 33.01], [4.26, 5.95, 32.8], [4.12, 2.17, 31.13], [3.94, 5.79, 31.07], [4.42, 1.9, 29.38], [5.93, 6.03, 29.67], [3.96, 0.12, 29.35], [6.21, 1.87, 29.54], [0.76, 0.28, 29.37], [4.0, 5.73, 29.06], [4.56, 6.0, 27.35]], "largest_force_eV_per_A": 0.044}, "notes_on_the_results": {"warnings": ["Alone, the slab of La₂Sn₂O₇ has states deep in its gap, as a face that isn't fully reconstructed does. Its bare levels, the dipole and the work may therefore be far from a real surface's, and so may the line-up where the crystals hardly bond.", "WO₃'s bare levels, and so the dipole, are those of its partly filled plane, and may be far from a real surface's. So may the line-up, where the crystals hardly bond.", "The joined cell has rearranged, moving an atom of O in La₂Sn₂O₇ by 2.0 Å, and another search could end elsewhere."]}, "run_times": ["structure search with the learned potential PET-MAD and D3 (173 atoms): 781 s on 16 vCPUs (AMD EPYC).", "r²SCAN+rVV10 potentials and edges of a bulk crystal in our DFT code, 2 runs (8 to 22 atoms): 7 to 8 s each on 16 vCPUs (AMD EPYC, Intel Xeon).", "HSE06 band edges of a bulk crystal in our DFT code (22 atoms): 20 s on 60 vCPUs (AMD EPYC).", "HSE06 band edges of a bulk crystal in our DFT code (8 atoms): 5 s on 16 vCPUs (AMD EPYC).", "r²SCAN+rVV10 relaxation of a slab in our DFT code, 7 runs (77 to 173 atoms): 55 to 2,059 s each on 16 vCPUs (Intel Xeon).", "r²SCAN+rVV10 single point of a slab in our DFT code, 7 runs (77 to 173 atoms): 96 to 814 s each on 16 vCPUs (Intel Xeon)."]}